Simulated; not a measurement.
{"reaction": "Al(CH3)F2 + Al(CH3)3 → Al(CH3)2F + Al(CH3)2F", "what": "Exchange of ligands in the gas: F on Al changes places with CH3 on the Al of Al(CH3)3.", "about": "One reaction of two uncharged molecules in the gas. The first is a precursor for atomic layer or chemical vapour deposition, a fragment of one or the product of its earlier exchanges, and the other a co-reactant, etchant, by-product or radical that it may meet. Such reactions run where doses overlap, and are only analogues of those on a surface. The reaction was listed by rule, so the same pair may react faster in another way, and its molecules may never have been made. Each is taken as a monomer, though some, such as BH3 and many of Al's, dimerise. Formulas show which atoms are joined, and no multiple bonds.", "method": {"program": "PySCF 2.15.1, in Gaussian basis sets with density fitting. Elements beyond Kr have scalar-relativistic core potentials, and lighter ones no relativity.", "search": "The learned potential OrbMol-v2 searched each molecule's shapes, conformers and spins. It sought the path from random guesses with the bonds half made, and by drawing the free molecules together, and followed each saddle down on both sides. Isomers of one complex are taken to interconvert freely.", "structures": "The lowest few forms of each molecule and the lowest path's saddles were relaxed in ωB97X-D3(BJ), in def2-TZVP with def2-SVP on C and H. So were that path's intermediates, and the reactants' complex and the deepest one where the potential binds them by over 34 kJ/mol, in one whole spin. That functional also gave the harmonic vibrations (by finite differences), the dipoles, the Mayer bond orders and the Hirshfeld charges, whose free atoms are spherical, spin-restricted Hartree–Fock ones.", "energies": "Single points on those structures in def2-TZVPD, with no counterpoise correction. ωB97M-V is the main method, and each molecule has the spin that is lowest in it. Open shells are unrestricted, and so is a singlet saddle, pair's complex or molecule with a partly filled d shell, where ωB97X-D3(BJ) finds that lower. Those states were tested for stability only in that functional, from which the others start. The d⁰ molecules of Cr, Ru and Os were tested too, unless a doubt says otherwise, but are taken as open shells only where all four functionals prefer that by 8 kJ/mol or more, since exact exchange favours it. Other singlet molecules are restricted and untested. r²SCAN has no exact exchange, and usually puts barriers too low. Spin–orbit coupling is left out, but for the levels of free O, OH and halogen atoms, which are from separate first-order PBE0 runs in our DFT code.", "CCSD(T)": "On restricted Hartree–Fock orbitals with a frozen core, in def2-TZVPP, plus MP2's change on going to def2-QZVPP. It isn't extrapolated to a complete basis. Transition metals' outer s and p shells, and the d shells of Ga to Br and In to I, are correlated in these valence bases with no counterpoise correction, which overbinds their saddles and complexes (by up to 26 kJ/mol, or 39%, in a few tests in MP2).", "thermal_terms": "Ideal gases at 1 bar, of rigid rotors with unscaled harmonic vibrations, each in one conformer. The entropy of modes under about 100 cm⁻¹ is damped by Grimme's formula. All the methods share these terms.", "rates": "Transition-state theory from the free reactants over each saddle, with Eckart's tunnelling. That is in series with their meeting, as hard spheres 5 Å across, and with the products' parting, by detailed balance with such a meeting (or for a single product, with its falling apart at kT/h). They're forward rates, in the limit of high pressure, with any complex in a steady state. An error of 10 kJ/mol changes one eightfold at 300 °C. The shared entropies' error can be tenfold too, and isn't in the spread."}, "known_errors": ["Against measurements on small molecules, ωB97M-V missed three of our five marks. Its reaction enthalpies are off by 7 kJ/mol on average (8%) in 27 cases with no transition metal, which passed, and by 20 (24%) in 14 with one, which missed. Its 16 rates of abstraction are off threefold on average, which passed. Its 12 other rates are off twentyfold, and their changes between like cases by 106%, which missed. The worst are its only two of transition metals: Ti(NMe2)4 with NH3 is ten million times too slow, for no known reason, and Fe(CO)4 with H2, which changes spin, 20,000 times too fast. Its 20 activation energies are off by 7 kJ/mol (42%), which missed. In that order CCSD(T), which lacks that Ti case, is off by 6%, 16%, elevenfold, eightfold and 21%. Four more cases have no calculated rate. Nearly all the rates are of silanes and germanes, and none is of Mo, W, Ru, Rh or Ir, nor of an exchange between centres, a silylation, an addition to an oxo or a transfer of O.", "In 47 random cases with a rate, most of them small, a separate search from other random starts gave one over ten times higher in 1 (2%), by 300,000 times, and over ten times lower in 2.", "DFT refines only the potential's lowest saddle for a stage, unless that fails. "], "molecules": {"Al(CH3)F2": {"spin": "singlet", "reacting_bonds": ["Al–F 1.65 Å, order 1.10"], "charges_e": ["Al +0.73"], "dipole_D": 2.3, "symmetry_number": 2}, "Al(CH3)3": {"spin": "singlet", "reacting_bonds": ["Al–C 1.96 Å, order 1.05"], "dipole_D": 0.01, "symmetry_number": 6}, "Al(CH3)2F": {"spin": "singlet", "reacting_bonds": ["Al–C 1.94 Å, order 1.09", "Al–F 1.67 Å, order 1.06"], "charges_e": ["Al +0.65"], "dipole_D": 1.97, "symmetry_number": 2}}, "reaction_enthalpy_at_298_K_kJ_mol": {"ωB97M-V": -13.8, "PW6B95-D3(BJ)": -14.1, "PBE0-D3(BJ)": -13.5, "r²SCAN-D4": -13.5, "CCSD(T)": -11.5, "range": "2.6 kJ/mol, 20% of their mean size", "signs": "agree"}, "of_which_zero_point_kJ_mol": -0.1, "reaction_entropy_at_298_K_J_mol_K": 18.6, "ωB97M-V_reaction_free_energy_at_1_bar_kJ_mol": {"100 °C": -20.7, "200 °C": -22.5, "300 °C": -24.3, "400 °C": -26.1}, "paths": [{"whole_spin": "singlet", "tries": 64, "path": "The lowest found. A lower one may exist.", "stages": [{"no_barrier": "On the potential the free reactants can fall together into the products' complex with no barrier. ωB97X-D3(BJ) single points at 22 places on that approach, from +2 to -165 kJ/mol over those molecules in their lowest spins, show none over 4 kJ/mol, though one between two of them wouldn't show, and that functional and basis tend to bind more than ωB97M-V does."}], "lowest_complexes_found": [{"what": "the products' complex", "enthalpy_over_the_free_reactants_at_298_K_kJ_mol": {"ωB97M-V": -197.5, "PW6B95-D3(BJ)": -198.6, "PBE0-D3(BJ)": -194.1, "r²SCAN-D4": -203.1, "range": "9.0 kJ/mol, 5% of their mean size", "signs": "agree"}, "entropy_at_298_K_J_mol_K": -187.7, "parting": ["Al–F 1.84 Å, order 0.56", "Al–C 4.04 Å, order 0.00"], "forming": ["Al–C 1.94 Å, order 1.12", "Al–F 1.84 Å, order 0.56"], "other_bonds_between_the_two": ["F–Al 1.84 Å, order 0.56"], "charge_on_the_first_reactants_atoms_e": 0.0}, {"what": "the reactants' complex", "enthalpy_over_the_free_reactants_at_298_K_kJ_mol": {"ωB97M-V": -86.9, "PW6B95-D3(BJ)": -92.5, "PBE0-D3(BJ)": -97.0, "r²SCAN-D4": -102.5, "range": "15.6 kJ/mol, 16% of their mean size", "signs": "agree"}, "entropy_at_298_K_J_mol_K": -188.8, "parting": ["Al–F 1.66 Å, order 1.08", "Al–C 2.16 Å, order 0.54"], "forming": ["Al–C 2.06 Å, order 0.67", "Al–F 3.52 Å, order 0.00"], "other_bonds_between_the_two": ["Al–Al 2.53 Å, order 0.25", "C–Al 2.16 Å, order 0.54"], "charge_on_the_first_reactants_atoms_e": -0.1}]}], "rates": {"no_saddle": "The methods enter only by the reaction's free energy, so their agreement says nothing of the rate's error.", "°C": [100, 200, 300, 400], "log10_rate_constant_cm3_per_molecule_and_s": {"hard spheres": [-9.4, -9.4, -9.4, -9.3]}, "ωB97M-V_log10_chance_per_collision": [0.0, 0.0, 0.0, 0.0], "ωB97M-V_limited_at_300_°C_by": "the reactants' meeting, so this is only a ceiling, and the need to line up can make the real rate far lower"}, "doubts": ["Some of these results are doubtful; see the notes after them."], "notes_on_the_results": {"doubts": ["At 100 °C and 1 bar a complex's free energy in ωB97M-V is 107 kJ/mol under both the free reactants' and the products'. So once collisions have cooled it the pair can be held there, and the products may come far more slowly than this rate, which counts only free reactants."]}, "run_times": ["search over shapes, conformers and spins, with the learned potential OrbMol-v2, 3 runs (7 to 13 atoms): 15 to 26 s each on 4 vCPUs (AMD EPYC).", "ωB97X-D3(BJ) relaxations and vibrations, and single points in four functionals, in PySCF, 3 runs (7 to 13 atoms): 127 to 320 s each on 4 vCPUs (AMD EPYC).", "search for a reaction's path, with the learned potential OrbMol-v2 (20 atoms): 712 s on 16 vCPUs (AMD EPYC).", "ωB97X-D3(BJ) single points along a path, in PySCF (20 atoms): 305 s on 8 vCPUs (AMD EPYC).", "ωB97X-D3(BJ) relaxation of a complex, its vibrations, and single points in four functionals, in PySCF, 2 runs (20 atoms): 1,085 to 1,144 s each on 8 vCPUs (AMD EPYC).", "CCSD(T) in a triple-zeta basis, and MP2 in that and a quadruple-zeta one, in PySCF (7 atoms): 162 s on 4 vCPUs (AMD EPYC).", "CCSD(T) in a triple-zeta basis, and MP2 in that and a quadruple-zeta one, in PySCF, 2 runs (10 to 13 atoms): 176 to 398 s each on 8 vCPUs (AMD EPYC)."]}